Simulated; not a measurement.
{"material": "P6₃/mmc Al₅C₃N(0001) on F-43m AlSb(111)B", "family": "junctions of semiconductors and insulators", "design": {"substrate": "AlSb", "film": "Al5C3N", "fit": 1}, "method": "One abrupt interface between two stoichiometric slabs in vacuum, at 0 K, with the film strained to the substrate. Indices are on the axes of each space group's standard setting. Each crystal was relaxed beforehand in r²SCAN+rVV10 in VASP. The learned potential PET-MAD ranked its faces and endings, and with D3 chose the arrangement, and but for magnetic metals and some other magnets set the film's thinning and inner displacements and each slab's far face, which DFT holds as they are. r²SCAN+rVV10 in our DFT code (PAW, 480 eV, dipole correction) relaxed up to 6 Å on each side of the interface, and the same atoms of each slab alone, for up to three pairs of endings. The values are those of the pair with the highest work of separation less the cost of its two cuts, which is the potential's less what the bare slabs gain in DFT. Band edges are those of the unstrained bulk crystals in HSE06, plus any spin–orbit shift from r²SCAN in VASP, lined up by the atoms' potentials in each slab's middle, and followed to the interface along any field there.", "check_against_measurements": {"summary": "The valence offsets were compared with published measurements on 103 pairs, whatever face was measured, and the conduction offsets on 40, many of them derived from measured gaps. They were 0.91 and 0.93 eV off (root mean square). Half of the valence offsets were within 0.38 eV, but 19 missed by over 1 eV, and the worst by 3.9 eV. Sorted afterwards, those with a face that is said to be made neutral by a partly filled plane, or with a warning of a field, did no better than predicting no change, and those with a gap of over 6 eV were about 1.2 eV off. The work and the dipole are unchecked. About a fifth of the library was added after this comparison: most of its magnets, ordered alloys and semimetals, every crystal of over 24 atoms, and those with Pr, Nd or a noble gas.", "properties": {"valence offset": {"bar": "missed, with a mean error in a change of 0.92 eV, against a bar of 0.35 and 1.76 for predicting no change", "least_change_taken_as_resolved": "0.95 eV"}, "conduction offset": {"bar": "missed, with a mean error in a change of 0.70 eV, against a bar of 0.35 and 1.42 for predicting no change", "least_change_taken_as_resolved": "0.95 eV"}}}, "known_limit": "Our DFT code often warns that a k-mesh, which is shifted off Γ, lacks the crystal's symmetry. For 107 bulk crystals with that warning, the HSE06 gaps were within 0.1 eV of VASP's. Its effect on the slabs is untested.", "warnings": ["Nothing tests how far the two crystals would react in time, or whether this interface could be grown. Other faces, endings or oxygen contents can give very different values."], "caution": "Some of these results are doubtful; see the notes after them.", "substrate": {"formula": "AlSb", "space_group": "F-43m", "lattice_lengths_A": [6.165, 6.165, 6.165], "face": "(111)B", "cells_in_the_ending": 4, "outer_planes_before_relaxing": "Al, Sb₄ at 2.7 Å", "on_the_relaxed_bare_face": "each element's outermost atom lies at a depth of 0.0 Å for Al and 0.8 Å for Sb", "hse06_gap_eV": 1.55, "r2scan_rvv10_gap_without_spin_orbit_coupling_eV": 1.45, "spin_orbit_coupling_included": true, "bare_ionisation_energy_eV": 4.82, "bare_electron_affinity_eV": 3.27}, "film": {"formula": "Al5C3N", "space_group": "P6_3/mmc", "lattice_lengths_A": [3.322, 3.322, 20.757], "face": "(0001)", "cells_in_the_ending": 1, "outer_planes_before_relaxing": "AlC, Al at 2.2 Å", "on_the_relaxed_bare_face": "each element's outermost atom lies at a depth of 0.0 Å for Al, 0.2 Å for C and 8.4 Å for N", "note": "The lattice lengths are the unstrained crystal's, and the bare levels the strained film's.", "hse06_gap_eV": 2.3, "r2scan_rvv10_gap_without_spin_orbit_coupling_eV": 1.8, "spin_orbit_coupling_included": false, "bare_ionisation_energy_eV": 4.74, "bare_electron_affinity_eV": 2.44}, "fit": "7 cells of Al₅C₃N(0001) on 4 of AlSb(111)B, with [1-540] along [10-1], in 65.8 Å² and 182 atoms; the film is strained by −0.8% and −0.8% in the plane and +0.5% along its normal", "values": {"valence_offset_eV": -1.88, "conduction_offset_eV": -1.13, "work_of_separation_J_per_m2": 0.94, "shortest_distance_across_A": 2.1, "interface_dipole_eV": -1.95, "alignment": "staggered (type II), with the lower conduction edge in Al₅C₃N and the higher valence edge in AlSb"}, "standard_errors": {}, "definitions": {"valence_offset_eV": "The film's valence edge less the substrate's.", "conduction_offset_eV": "The film's conduction edge less the substrate's.", "work_of_separation_J_per_m2": "The energy to part the interface into two relaxed slabs, with the film still strained.", "shortest_distance_across_A": "The shortest distance between an atom of the substrate and one of the film.", "interface_dipole_eV": "How far joining raises the film's levels against the substrate's, from where a common vacuum level puts them."}, "search": ["the learned potential PET-MAD, with D3's dispersion, relaxed 64 placings of 4 pairs of endings, and has a work of separation of 0.99 J/m² for this one", "AlSb(111)B is made neutral by a partly filled outer plane, and ends, before relaxing and in 4 cells of its face, in Al, Sb₄ at 2.7 Å", "Al₅C₃N ends, before relaxing and in one cell of its face, in AlC, Al at 2.2 Å"], "other_endings": ["in the same DFT with Al₅C₃N ending in AlN, AlC at 2.1 Å, which ranks 0.20 J/m² behind: valence offset −0.96 eV, conduction offset −0.21 eV, dipole −0.58 eV and work of separation 0.75 J/m², with a bare ionisation energy of 5.20 eV for Al₅C₃N and N–Al nearest across (its joined cell's furthest atom, of Al, moved 2.80 Å; less sure, for states deep in a bare slab's gap, a rearranged joined cell and a rearranged bare slab)", "in the same DFT with AlSb ending in Sb₃, Al₄ at 0.9 Å, which ranks 0.66 J/m² behind: valence offset −0.23 eV, conduction offset +0.52 eV, dipole −1.06 eV and work of separation 0.41 J/m², with a bare ionisation energy of 5.58 eV for AlSb and Al–Sb nearest across (its joined cell's furthest atom, of Al, moved 0.85 Å; less sure, for next to no gap in the joined cell and states deep in a bare slab's gap)"], "bonding": "shortest distance across 2.10 Å (C–Al, the film's atom first); contacts within 1.17 times their covalent radii and 0.7 Å of both atoms' shortest: C–Al 4.6 per nm² at 2.10 Å, Al–Al 4.6 per nm² at 2.43 Å, Al–Sb 4.6 per nm² at 2.82 Å", "structure": {"cell_A": [[8.719, 0.0, 0.0], [4.359, 7.551, 0.0], [0.0, 0.0, 57.6]], "symbols": "Al Al Al Sb Sb Sb Sb Al Al Al Al Sb Sb Sb Sb Al Al Al Al Sb Sb Sb Sb Al Al Al Al Sb Sb Sb Sb Al Al Al Al Sb Sb Sb Sb Al Al Al Al Sb Sb Sb Sb Al Al Al Al Sb Sb Sb Sb Al Al N Al C Al C Al C Al Al N Al C Al C Al C Al Al N Al C Al C Al C Al Al N Al C Al C Al C Al Al N Al C Al C Al C Al Al N Al C Al C Al C Al Al N Al C Al C Al C Al Al N Al C Al C Al C Al Al N Al C Al C Al C Al Al N Al C Al C Al C Al Al N Al C Al C Al C Al Al N Al C Al C Al C Al Al N Al C Al C Al C Al Al N Al C Al C Al C Al", "substrate_atoms": 56, "positions_from_the_learned_potential_A": [[10.74, 6.19, 7.1], [8.72, 2.7, 7.1], [6.7, 6.19, 7.09], [4.36, 7.54, 7.19], [2.45, 3.62, 7.05], [4.37, 0.29, 7.05], [6.29, 3.62, 7.05], [0.01, 0.01, 9.89], [2.19, 3.78, 9.74], [4.37, 0.0, 9.74], [6.55, 3.78, 9.74], [2.21, 1.27, 10.7], [4.37, 5.02, 10.7], [6.53, 1.27, 10.7], [8.73, 5.04, 10.68], [2.18, 1.26, 13.36], [4.36, 5.03, 13.36], [6.54, 1.26, 13.36], [8.72, 5.03, 13.36], [4.36, 2.52, 14.25], [6.54, 6.29, 14.25], [8.72, 2.52, 14.25], [10.9, 6.29, 14.25], [4.36, 2.52, 16.92], [6.54, 6.29, 16.92], [8.72, 2.52, 16.92], [10.9, 6.29, 16.92], [6.54, 3.78, 17.81], [8.72, 7.55, 17.81], [10.9, 3.78, 17.81], [0.0, 0.0, 17.81], [6.54, 3.78, 20.48], [8.72, 7.55, 20.48], [10.9, 3.78, 20.48], [0.0, 0.0, 20.48], [8.72, 5.03, 21.37], [6.54, 1.26, 21.37], [4.36, 5.03, 21.37], [2.18, 1.26, 21.37], [8.72, 5.03, 24.04], [6.54, 1.26, 24.04], [4.36, 5.03, 24.04], [2.18, 1.26, 24.04], [10.9, 6.29, 25.0], [8.72, 2.5, 24.89], [6.56, 6.3, 24.89], [4.34, 2.52, 24.89], [10.89, 6.29, 27.74], [8.74, 2.37, 27.56], [6.64, 6.39, 27.57], [4.21, 2.56, 27.56], [4.45, 7.45, 28.59], [10.75, 3.73, 28.59], [4.38, 0.14, 28.6], [6.53, 3.78, 28.17], [6.52, 3.77, 30.74], [2.17, 1.25, 50.41], [4.03, 0.89, 50.55], [4.04, 0.89, 48.51], [2.17, 1.25, 48.18], [2.17, 1.25, 46.27], [4.04, 0.89, 45.28], [7.15, 7.01, 44.29], [7.15, 7.01, 42.37], [4.03, 0.89, 42.07], [7.15, 7.01, 40.07], [4.04, 0.89, 40.07], [4.04, 0.89, 38.06], [7.15, 7.01, 37.77], [7.13, 7.02, 35.85], [4.04, 0.93, 34.86], [2.17, 1.25, 33.74], [2.17, 1.25, 31.81], [4.04, 0.92, 31.33], [5.9, 5.57, 50.41], [7.77, 5.21, 50.55], [7.77, 5.21, 48.51], [5.9, 5.57, 48.18], [5.9, 5.57, 46.27], [7.77, 5.21, 45.28], [6.53, 3.77, 44.29], [6.53, 3.77, 42.37], [7.77, 5.21, 42.07], [6.53, 3.77, 40.07], [7.77, 5.21, 40.07], [7.77, 5.21, 38.06], [6.53, 3.77, 37.77], [6.53, 3.76, 35.84], [7.77, 5.21, 34.8], [5.9, 5.59, 33.84], [5.95, 5.47, 31.82], [7.94, 5.38, 31.89], [7.77, 0.17, 50.41], [5.28, 7.36, 50.55], [5.28, 7.36, 48.51], [7.77, 0.17, 48.18], [7.77, 0.18, 46.27], [5.28, 7.37, 45.28], [4.04, 5.93, 44.29], [4.03, 5.93, 42.37], [5.28, 7.37, 42.07], [4.04, 5.93, 40.07], [5.28, 7.37, 40.07], [5.28, 7.37, 38.06], [4.04, 5.93, 37.77], [4.05, 5.89, 35.87], [5.31, 7.34, 34.87], [7.84, 0.08, 33.96], [7.87, 0.02, 32.06], [5.3, 7.34, 31.33], [2.79, 4.49, 50.41], [4.66, 4.13, 50.55], [4.66, 4.13, 48.51], [2.79, 4.49, 48.18], [2.79, 4.49, 46.27], [4.66, 4.13, 45.28], [3.41, 2.69, 44.29], [3.41, 2.69, 42.37], [4.66, 4.13, 42.07], [3.41, 2.69, 40.07], [4.66, 4.13, 40.07], [4.66, 4.13, 38.06], [3.41, 2.69, 37.77], [3.41, 2.66, 35.85], [4.65, 4.12, 34.8], [2.68, 4.47, 33.96], [2.61, 4.47, 32.07], [4.42, 4.18, 31.89], [9.02, 6.64, 50.41], [10.89, 6.29, 50.55], [10.89, 6.29, 48.51], [9.02, 6.64, 48.18], [9.02, 6.65, 46.27], [10.89, 6.29, 45.28], [9.64, 4.85, 44.29], [9.64, 4.85, 42.37], [10.88, 6.29, 42.07], [9.64, 4.85, 40.07], [10.89, 6.29, 40.07], [10.89, 6.29, 38.06], [9.64, 4.85, 37.77], [9.6, 4.85, 35.87], [10.88, 6.28, 34.95], [9.06, 6.74, 33.96], [9.09, 6.81, 32.07], [10.88, 6.28, 31.76], [8.39, 3.41, 50.41], [10.26, 3.05, 50.55], [10.26, 3.05, 48.51], [8.4, 3.41, 48.18], [8.39, 3.41, 46.27], [10.26, 3.05, 45.28], [9.02, 1.61, 44.29], [9.02, 1.61, 42.37], [10.26, 3.05, 42.07], [9.02, 1.61, 40.07], [10.26, 3.05, 40.07], [10.26, 3.05, 38.06], [9.02, 1.61, 37.77], [9.05, 1.62, 35.85], [10.23, 3.03, 34.87], [8.42, 3.4, 33.84], [8.29, 3.42, 31.82], [10.24, 3.04, 31.33], [5.28, 2.33, 50.41], [7.15, 1.97, 50.55], [7.15, 1.97, 48.51], [5.28, 2.33, 48.18], [5.28, 2.33, 46.27], [7.15, 1.97, 45.28], [5.9, 0.54, 44.29], [5.9, 0.53, 42.37], [7.15, 1.97, 42.07], [5.9, 0.54, 40.07], [7.15, 1.97, 40.07], [7.15, 1.97, 38.06], [5.9, 0.53, 37.77], [5.93, 0.56, 35.87], [7.15, 1.97, 34.8], [5.26, 2.31, 33.84], [5.34, 2.42, 31.82], [7.22, 1.74, 31.89]], "relaxed_positions_A": [[10.74, 6.19, 7.1], [8.72, 2.7, 7.1], [6.7, 6.19, 7.09], [4.36, 7.54, 7.19], [2.45, 3.62, 7.05], [4.37, 0.29, 7.05], [6.29, 3.62, 7.05], [0.01, 0.01, 9.89], [2.19, 3.78, 9.74], [4.37, 0.0, 9.74], [6.55, 3.78, 9.74], [2.21, 1.27, 10.7], [4.37, 5.02, 10.7], [6.53, 1.27, 10.7], [8.73, 5.04, 10.68], [2.18, 1.26, 13.36], [4.36, 5.03, 13.36], [6.54, 1.26, 13.36], [8.72, 5.03, 13.36], [4.36, 2.52, 14.25], [6.54, 6.29, 14.25], [8.72, 2.52, 14.25], [10.9, 6.29, 14.25], [4.36, 2.52, 16.92], [6.54, 6.29, 16.92], [8.72, 2.52, 16.92], [10.9, 6.29, 16.92], [6.54, 3.78, 17.81], [8.72, 7.55, 17.81], [10.9, 3.78, 17.81], [0.0, 0.0, 17.81], [6.54, 3.78, 20.48], [8.72, 7.55, 20.48], [10.9, 3.78, 20.48], [0.0, 0.0, 20.48], [8.72, 5.03, 21.37], [6.54, 1.26, 21.37], [4.36, 5.03, 21.37], [2.18, 1.26, 21.37], [8.72, 5.03, 24.04], [6.54, 1.26, 24.04], [4.36, 5.03, 24.04], [2.18, 1.26, 24.04], [10.9, 6.29, 25.01], [8.72, 2.5, 24.89], [6.55, 6.3, 24.89], [4.34, 2.53, 24.89], [10.9, 6.3, 27.74], [8.76, 2.39, 27.54], [6.63, 6.38, 27.54], [4.22, 2.55, 27.54], [4.47, 7.48, 28.61], [10.77, 3.73, 28.61], [4.37, 0.13, 28.61], [6.54, 3.76, 28.17], [6.53, 3.77, 30.74], [2.17, 1.25, 50.43], [4.04, 0.89, 50.57], [4.04, 0.89, 48.53], [2.17, 1.25, 48.21], [2.17, 1.25, 46.3], [4.04, 0.89, 45.31], [7.15, 7.0, 44.31], [7.15, 7.0, 42.39], [4.04, 0.89, 42.09], [7.15, 7.0, 40.09], [4.04, 0.89, 40.09], [4.04, 0.89, 38.09], [7.15, 7.0, 37.79], [7.13, 7.02, 35.86], [4.04, 0.93, 34.88], [2.17, 1.25, 33.74], [2.17, 1.25, 31.81], [4.04, 0.91, 31.3], [5.91, 5.56, 50.43], [7.77, 5.2, 50.57], [7.78, 5.2, 48.53], [5.91, 5.56, 48.21], [5.91, 5.57, 46.3], [7.77, 5.21, 45.31], [6.53, 3.77, 44.31], [6.53, 3.77, 42.39], [7.77, 5.21, 42.09], [6.53, 3.77, 40.09], [7.78, 5.21, 40.09], [7.78, 5.21, 38.09], [6.53, 3.77, 37.79], [6.53, 3.77, 35.85], [7.77, 5.21, 34.83], [5.9, 5.59, 33.83], [5.95, 5.47, 31.81], [7.94, 5.39, 31.87], [7.77, 0.17, 50.43], [5.28, 7.36, 50.57], [5.28, 7.36, 48.53], [7.78, 0.17, 48.21], [7.77, 0.17, 46.3], [5.28, 7.36, 45.31], [4.04, 5.93, 44.31], [4.04, 5.93, 42.39], [5.28, 7.36, 42.09], [4.04, 5.93, 40.09], [5.28, 7.36, 40.09], [5.28, 7.36, 38.09], [4.04, 5.92, 37.79], [4.05, 5.89, 35.89], [5.31, 7.34, 34.88], [7.83, 0.09, 33.96], [7.88, 0.03, 32.08], [5.3, 7.35, 31.3], [2.79, 4.48, 50.43], [4.66, 4.12, 50.57], [4.66, 4.12, 48.53], [2.79, 4.48, 48.21], [2.79, 4.49, 46.3], [4.66, 4.13, 45.31], [3.42, 2.69, 44.31], [3.41, 2.69, 42.39], [4.66, 4.13, 42.09], [3.42, 2.69, 40.09], [4.66, 4.13, 40.09], [4.66, 4.13, 38.09], [3.42, 2.69, 37.79], [3.41, 2.66, 35.86], [4.66, 4.12, 34.83], [2.69, 4.48, 33.96], [2.62, 4.47, 32.08], [4.42, 4.18, 31.87], [9.02, 6.64, 50.43], [10.89, 6.28, 50.57], [10.89, 6.28, 48.53], [9.02, 6.64, 48.21], [9.02, 6.64, 46.3], [10.89, 6.29, 45.31], [9.64, 4.85, 44.31], [9.64, 4.85, 42.39], [10.89, 6.29, 42.09], [9.64, 4.85, 40.09], [10.89, 6.28, 40.09], [10.89, 6.28, 38.09], [9.64, 4.85, 37.79], [9.61, 4.85, 35.89], [10.89, 6.29, 34.97], [9.07, 6.74, 33.96], [9.1, 6.8, 32.08], [10.89, 6.29, 31.74], [8.4, 3.41, 50.43], [10.27, 3.05, 50.57], [10.27, 3.05, 48.53], [8.4, 3.41, 48.21], [8.4, 3.41, 46.3], [10.27, 3.05, 45.31], [9.02, 1.61, 44.31], [9.02, 1.61, 42.39], [10.26, 3.05, 42.09], [9.02, 1.61, 40.09], [10.27, 3.05, 40.09], [10.27, 3.05, 38.09], [9.02, 1.61, 37.79], [9.05, 1.62, 35.86], [10.23, 3.03, 34.88], [8.43, 3.4, 33.83], [8.3, 3.42, 31.81], [10.25, 3.04, 31.3], [5.28, 2.33, 50.43], [7.15, 1.97, 50.57], [7.15, 1.97, 48.53], [5.28, 2.33, 48.21], [5.28, 2.33, 46.3], [7.15, 1.97, 45.31], [5.91, 0.53, 44.31], [5.91, 0.53, 42.39], [7.15, 1.97, 42.09], [5.91, 0.53, 40.09], [7.15, 1.97, 40.09], [7.15, 1.97, 38.09], [5.91, 0.53, 37.79], [5.93, 0.56, 35.89], [7.16, 1.97, 34.83], [5.26, 2.31, 33.83], [5.35, 2.41, 31.81], [7.23, 1.74, 31.87]], "largest_force_eV_per_A": 0.052}, "notes_on_the_results": {"warnings": ["Alone, the slab of AlSb has states deep in its gap, as a face that isn't fully reconstructed does. Its bare levels, the dipole and the work may therefore be far from a real surface's, and so may the line-up where the crystals hardly bond.", "Alone, the slab of AlSb has rearranged, moving an atom of Al by 3.0 Å. Its bare levels are that slab's, and the work is measured against it."]}, "run_times": ["structure search with the learned potential PET-MAD and D3 (182 atoms): 484 s on 16 vCPUs (AMD EPYC).", "r²SCAN+rVV10 potentials and edges of a bulk crystal in our DFT code, 2 runs (2 to 18 atoms): 8 to 10 s each on 16 vCPUs (AMD EPYC).", "HSE06 band edges of a bulk crystal in our DFT code, 2 runs (2 to 18 atoms): 8 to 15 s each on 16 vCPUs (AMD EPYC).", "r²SCAN+rVV10 relaxation of a slab in our DFT code, 7 runs (56 to 182 atoms): 33 to 307 s each on 16 vCPUs (AMD EPYC).", "r²SCAN+rVV10 single point of a slab in our DFT code, 7 runs (56 to 182 atoms): 50 to 490 s each on 16 vCPUs (AMD EPYC, Intel Xeon)."]}